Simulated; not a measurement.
{"material": "C222₁ BaNb₂O₆(021) on Pnma Sb₂Se₃(100)", "family": "junctions of semiconductors and insulators", "design": {"substrate": "Sb2Se3", "film": "BaNb2O6", "fit": 1}, "method": "One abrupt interface between two stoichiometric slabs in vacuum, at 0 K, with the film strained to the substrate. Indices are on the axes of each space group's standard setting. Each crystal was relaxed beforehand in r²SCAN+rVV10 in VASP. The learned potential PET-MAD ranked its faces and endings, and with D3 chose the arrangement, and but for magnetic metals and some other magnets set the film's thinning and inner displacements and each slab's far face, which DFT holds as they are. r²SCAN+rVV10 in our DFT code (PAW, 480 eV, dipole correction) relaxed up to 6 Å on each side of the interface, and the same atoms of each slab alone, for up to three pairs of endings. The values are those of the pair with the highest work of separation less the cost of its two cuts, which is the potential's less what the bare slabs gain in DFT. Band edges are those of the unstrained bulk crystals in HSE06, plus any spin–orbit shift from r²SCAN in VASP, lined up by the atoms' potentials in each slab's middle, and followed to the interface along any field there.", "check_against_measurements": {"summary": "The valence offsets were compared with published measurements on 103 pairs, whatever face was measured, and the conduction offsets on 40, many of them derived from measured gaps. They were 0.91 and 0.93 eV off (root mean square). Half of the valence offsets were within 0.38 eV, but 19 missed by over 1 eV, and the worst by 3.9 eV. Sorted afterwards, those with a face that is said to be made neutral by a partly filled plane, or with a warning of a field, did no better than predicting no change, and those with a gap of over 6 eV were about 1.2 eV off. The work and the dipole are unchecked. About a fifth of the library was added after this comparison: most of its magnets, ordered alloys and semimetals, every crystal of over 24 atoms, and those with Pr, Nd or a noble gas.", "properties": {"valence offset": {"bar": "missed, with a mean error in a change of 0.92 eV, against a bar of 0.35 and 1.76 for predicting no change", "least_change_taken_as_resolved": "0.95 eV"}, "conduction offset": {"bar": "missed, with a mean error in a change of 0.70 eV, against a bar of 0.35 and 1.42 for predicting no change", "least_change_taken_as_resolved": "0.95 eV"}}}, "warnings": ["Only those faces of BaNb₂O₆ that have small cells were tried, so it may have one of lower energy.", "Nothing tests how far the two crystals would react in time, or whether this interface could be grown. Other faces, endings or oxygen contents can give very different values."], "caution": "Some of these results are doubtful; see the notes after them.", "substrate": {"formula": "Sb2Se3", "space_group": "Pnma", "lattice_lengths_A": [11.993, 3.991, 11.636], "face": "(100)", "cells_in_the_ending": 1, "outer_planes_before_relaxing": "Se, SbSe at 0.9 Å, SbSe at 2.0 Å, SbSe at 3.0 Å", "on_the_relaxed_bare_face": "each element's outermost atom lies at a depth of 0.0 Å for Se and 0.9 Å for Sb", "hse06_gap_eV": 1.34, "r2scan_rvv10_gap_without_spin_orbit_coupling_eV": 1.12, "spin_orbit_coupling_included": true, "bare_ionisation_energy_eV": 5.47, "bare_electron_affinity_eV": 4.13}, "film": {"formula": "BaNb2O6", "space_group": "C222_1", "lattice_lengths_A": [7.748, 12.237, 10.291], "face": "(021)", "cells_in_the_ending": 1, "outer_planes_before_relaxing": "BaO₃, Ba at 0.6 Å, Nb₂O₅ at 1.5 Å, Nb₂ at 1.9 Å (the cut goes through a plane of Ba₂O₆, and leaves it partly filled, with BaO₃)", "on_the_relaxed_bare_face": "each element's outermost atom lies at a depth of 0.0 Å for O, 0.4 Å for Ba and 1.5 Å for Nb", "note": "The lattice lengths are the unstrained crystal's, and the bare levels the strained film's.", "hse06_gap_eV": 4.34, "r2scan_rvv10_gap_without_spin_orbit_coupling_eV": 3.36, "spin_orbit_coupling_included": true, "bare_ionisation_energy_eV": 7.22, "bare_electron_affinity_eV": 2.88}, "fit": "1 cell of BaNb₂O₆(021) on 2 of Sb₂Se₃(100), with [100] along [010], in 92.9 Å² and 224 atoms; the film is strained by +3.0% and −2.8% in the plane and +0.5% along its normal", "values": {"valence_offset_eV": -2.77, "conduction_offset_eV": 0.23, "work_of_separation_J_per_m2": 0.41, "shortest_distance_across_A": 2.12, "interface_dipole_eV": -1.02, "alignment": "straddling (type I), with the lower conduction edge in Sb₂Se₃ and the higher valence edge in Sb₂Se₃"}, "standard_errors": {}, "definitions": {"valence_offset_eV": "The film's valence edge less the substrate's.", "conduction_offset_eV": "The film's conduction edge less the substrate's.", "work_of_separation_J_per_m2": "The energy to part the interface into two relaxed slabs, with the film still strained.", "shortest_distance_across_A": "The shortest distance between an atom of the substrate and one of the film.", "interface_dipole_eV": "How far joining raises the film's levels against the substrate's, from where a common vacuum level puts them."}, "search": ["the learned potential PET-MAD, with D3's dispersion, relaxed 32 placings, and has a work of separation of 0.46 J/m² for this one", "Sb₂Se₃ ends, before relaxing and in one cell of its face, in Se, SbSe at 0.9 Å, SbSe at 2.0 Å, SbSe at 3.0 Å", "BaNb₂O₆ ends, before relaxing and in one cell of its face, in BaO₃, Ba at 0.6 Å, Nb₂O₅ at 1.5 Å, Nb₂ at 1.9 Å (the cut goes through a plane of Ba₂O₆, and leaves it partly filled, with BaO₃)", "BaNb₂O₆ is chiral, and the search may have laid it in either hand"], "other_endings": [], "bonding": "shortest distance across 2.12 Å (O–Sb, the film's atom first); contacts within 1.17 times their covalent radii and 0.7 Å of both atoms' shortest: O–Sb 2.2 per nm² at 2.12–2.14 Å, Nb–Se 2.2 per nm² at 2.90–3.08 Å, Ba–Se 5.4 per nm² at 3.22–3.76 Å, Ba–Sb 1.1 per nm² at 3.57 Å", "structure": {"cell_A": [[-7.983, 0.0, 0.0], [-3.991, -11.636, 0.0], [0.0, 0.0, 60.48]], "symbols": "Se Sb Se Se Sb Sb Se Se Sb Se Se Sb Se Se Sb Sb Se Se Sb Se Se Sb Se Se Sb Sb Se Se Sb Se Se Sb Se Se Sb Sb Se Se Sb Se Se Sb Se Se Sb Sb Se Se Sb Se Se Sb Se Se Sb Sb Se Se Sb Se Se Sb Se Se Sb Sb Se Se Sb Se Se Sb Se Se Sb Sb Se Se Sb Se O Ba O O Ba O Nb O O Nb O O Nb Nb O O O O O O O O Nb Nb O O Nb O O Nb O Ba O O Ba O O Ba O O Ba O Nb O O Nb O O Nb Nb O O O O O O O O Nb Nb O O Nb O O Nb O Ba O O Ba O O Ba O O Ba O Nb O O Nb O O Nb Nb O O O O O O O O Nb Nb O O Nb O O Nb O Ba O O Ba O O Ba O O Ba O Nb O O Nb O O Nb Nb O O O O O O O O Nb Nb O O Nb O O Nb O Ba O O Ba O", "substrate_atoms": 80, "positions_from_the_learned_potential_A": [[-6.99, -9.42, 7.45], [-5.0, -11.11, 8.32], [-5.0, -6.36, 8.27], [-6.99, -1.55, 9.44], [-6.99, -7.59, 9.51], [-4.99, -3.76, 10.43], [-4.99, -10.14, 10.7], [-6.99, -5.22, 11.53], [-6.99, -0.42, 11.77], [-4.99, -2.25, 12.6], [-6.99, -8.07, 13.55], [-4.99, -6.26, 14.33], [-4.99, -11.0, 14.54], [-6.99, -4.33, 15.43], [-6.99, -9.64, 15.71], [-4.99, -2.0, 16.43], [-4.99, -7.3, 16.71], [-6.99, -0.63, 17.6], [-6.99, -5.38, 17.82], [-4.99, -3.57, 18.59], [-6.99, -9.39, 19.55], [-4.99, -11.2, 20.33], [-4.99, -6.45, 20.54], [-6.99, -1.49, 21.43], [-6.99, -7.81, 21.71], [-4.99, -3.82, 22.43], [-4.99, -10.15, 22.71], [-6.99, -5.18, 23.6], [-6.99, -0.44, 23.81], [-4.99, -2.25, 24.59], [-7.06, -7.93, 25.54], [-5.19, -6.04, 26.48], [-5.09, -11.01, 26.56], [-7.08, -4.41, 27.51], [-7.08, -9.33, 27.74], [-5.17, -1.42, 28.21], [-5.06, -7.44, 28.73], [-7.02, -0.39, 29.77], [-6.98, -5.82, 30.57], [-5.12, -3.51, 30.7], [-10.98, -9.42, 7.45], [-8.99, -11.11, 8.32], [-8.99, -6.36, 8.27], [-2.99, -1.55, 9.44], [-3.0, -7.59, 9.51], [-8.99, -3.76, 10.43], [-8.98, -10.14, 10.7], [-3.0, -5.22, 11.53], [-3.0, -0.42, 11.77], [-1.0, -2.25, 12.6], [-2.99, -8.07, 13.55], [-8.98, -6.26, 14.33], [-8.98, -11.0, 14.54], [-2.99, -4.33, 15.43], [-10.98, -9.64, 15.71], [-1.0, -2.0, 16.43], [-8.98, -7.3, 16.71], [-2.99, -0.63, 17.6], [-2.99, -5.38, 17.82], [-8.98, -3.57, 18.59], [-10.98, -9.39, 19.55], [-8.98, -11.2, 20.33], [-8.98, -6.45, 20.54], [-2.99, -1.49, 21.43], [-2.99, -7.81, 21.71], [-8.98, -3.82, 22.43], [-8.98, -10.15, 22.71], [-2.99, -5.18, 23.6], [-2.99, -0.44, 23.81], [-1.0, -2.25, 24.59], [-3.11, -7.99, 25.45], [-8.98, -5.99, 26.51], [-9.04, -10.94, 26.49], [-3.05, -4.18, 27.48], [-11.05, -9.37, 27.58], [-1.07, -1.36, 28.37], [-9.06, -7.45, 28.74], [-3.22, -0.41, 29.65], [-3.08, -4.95, 29.92], [-9.0, -3.59, 30.8], [-4.78, -10.31, 53.03], [-3.11, -2.47, 52.68], [-9.21, -4.23, 52.83], [-4.93, -4.34, 52.84], [-3.27, -8.28, 52.14], [-7.25, -11.23, 52.0], [-9.16, -4.88, 51.18], [-5.2, -1.36, 51.34], [-7.1, -5.19, 51.17], [-5.27, -4.96, 51.2], [-3.06, -4.6, 50.88], [-0.98, -1.27, 51.47], [-8.98, -11.01, 51.0], [-5.41, -10.99, 51.52], [-5.33, -9.26, 50.6], [-8.5, -9.23, 50.51], [-10.68, -10.64, 51.45], [-9.39, -6.76, 50.81], [-4.71, -6.71, 50.72], [-3.1, -2.1, 49.83], [-8.8, -3.74, 49.63], [-5.34, -3.85, 49.56], [-4.92, -1.96, 49.53], [-0.86, -1.71, 49.52], [-8.91, -11.54, 49.2], [-2.98, -8.4, 49.28], [-5.31, -7.92, 49.23], [-7.04, -7.39, 49.15], [-5.27, -11.5, 49.37], [-9.18, -7.94, 49.22], [-7.04, -1.6, 49.16], [-3.02, -4.5, 48.07], [-5.27, -9.12, 47.67], [-8.83, -9.12, 47.66], [-11.07, -10.78, 47.62], [-4.63, -1.98, 47.62], [-1.48, -1.91, 47.64], [-7.04, -4.89, 47.63], [-4.79, -6.63, 47.72], [-9.27, -6.61, 47.69], [-7.03, -11.01, 47.12], [-7.04, -2.39, 46.21], [-5.22, -7.75, 46.13], [-9.27, -4.15, 46.1], [-3.02, -8.28, 46.11], [-9.24, -7.85, 46.1], [-6.99, -7.31, 46.12], [-4.8, -4.17, 46.06], [-0.83, -2.18, 45.83], [-4.85, -2.17, 45.74], [-5.33, -0.27, 45.51], [-0.75, -0.26, 45.5], [-3.07, -1.94, 45.4], [-5.5, -9.3, 45.01], [-8.52, -9.3, 45.01], [-7.06, -5.03, 44.62], [-4.75, -6.71, 44.52], [-9.32, -6.69, 44.51], [-8.84, -4.8, 44.28], [-4.82, -4.79, 44.19], [-8.8, -2.8, 43.96], [-6.99, -11.29, 43.9], [-9.24, -10.76, 43.92], [-11.01, -10.33, 43.91], [-5.28, -2.82, 43.93], [-5.22, -10.85, 43.89], [-3.05, -4.57, 43.81], [-7.03, -7.59, 42.9], [-5.26, -0.43, 42.44], [-0.8, -0.45, 42.4], [-3.04, -2.1, 42.39], [-8.61, -5.0, 42.37], [-5.51, -5.0, 42.37], [-3.04, -7.9, 42.34], [-8.78, -9.55, 42.33], [-5.26, -9.58, 42.29], [-7.03, -2.42, 41.84], [-3.05, -5.43, 40.93], [-9.21, -10.79, 40.84], [-5.28, -7.19, 40.81], [-7.02, -11.32, 40.83], [-5.25, -10.89, 40.81], [-10.98, -10.35, 40.83], [-8.8, -7.21, 40.78], [-4.82, -5.22, 40.55], [-8.84, -5.21, 40.45], [-1.34, -3.31, 40.22], [-4.75, -3.3, 40.21], [-7.06, -4.98, 40.11], [-5.5, -0.71, 39.72], [-0.54, -0.7, 39.72], [-3.07, -8.07, 39.33], [-8.74, -9.75, 39.23], [-5.33, -9.73, 39.22], [-4.85, -7.84, 39.0], [-8.81, -7.83, 38.9], [-4.8, -5.84, 38.67], [-6.99, -2.7, 38.61], [-1.26, -2.16, 38.64], [-3.03, -1.73, 38.62], [-9.27, -5.86, 38.64], [-5.22, -2.26, 38.6], [-7.04, -7.61, 38.52], [-11.02, -10.63, 37.61], [-1.28, -3.43, 37.12], [-4.8, -3.47, 37.07], [-7.03, -5.12, 37.14], [-4.66, -7.97, 37.07], [-9.46, -8.01, 37.05], [-6.99, -10.9, 37.16], [-0.8, -0.91, 37.08], [-5.27, -0.96, 37.01], [-3.07, -5.47, 36.63], [-7.03, -8.28, 35.52], [-1.19, -2.1, 35.56], [-9.14, -10.17, 35.57], [-7.03, -2.71, 35.57], [-5.28, -2.25, 35.51], [-2.99, -1.69, 35.52], [-4.83, -10.16, 35.46], [-8.82, -8.07, 35.22], [-4.85, -8.32, 35.14], [-5.28, -6.23, 34.91], [-8.83, -6.14, 34.93], [-3.06, -7.9, 34.86], [-1.44, -3.53, 34.2], [-4.52, -3.58, 34.25], [-7.26, -10.97, 33.45], [-0.75, -0.88, 34.15], [-5.36, -0.97, 34.05], [-9.03, -10.71, 33.79], [-4.76, -10.8, 33.24], [-8.93, -8.74, 33.43], [-2.96, -5.52, 33.01], [-5.29, -5.16, 33.39], [-7.03, -4.65, 33.33], [-5.11, -8.87, 33.24], [-9.12, -5.17, 33.26], [-10.85, -10.55, 32.92], [-3.02, -1.85, 32.68], [-5.45, -6.36, 31.88], [-8.46, -6.4, 31.93], [-3.02, -7.97, 31.87], [-5.25, -11.39, 31.65]], "relaxed_positions_A": [[-6.99, -9.42, 7.45], [-5.0, -11.11, 8.32], [-5.0, -6.36, 8.27], [-6.99, -1.55, 9.44], [-6.99, -7.59, 9.51], [-4.99, -3.76, 10.43], [-4.99, -10.14, 10.7], [-6.99, -5.22, 11.53], [-6.99, -0.42, 11.77], [-4.99, -2.25, 12.6], [-6.99, -8.07, 13.55], [-4.99, -6.26, 14.33], [-4.99, -11.0, 14.54], [-6.99, -4.33, 15.43], [-6.99, -9.64, 15.71], [-4.99, -2.0, 16.43], [-4.99, -7.3, 16.71], [-6.99, -0.63, 17.6], [-6.99, -5.38, 17.82], [-4.99, -3.57, 18.59], [-6.99, -9.39, 19.55], [-4.99, -11.2, 20.33], [-4.99, -6.45, 20.54], [-6.99, -1.49, 21.43], [-6.99, -7.81, 21.71], [-4.99, -3.82, 22.43], [-4.99, -10.15, 22.71], [-6.99, -5.18, 23.6], [-6.99, -0.44, 23.81], [-4.99, -2.25, 24.59], [-7.07, -7.92, 25.56], [-5.19, -6.01, 26.46], [-5.11, -11.0, 26.56], [-7.09, -4.42, 27.58], [-7.08, -9.3, 27.75], [-5.18, -1.38, 28.2], [-5.06, -7.42, 28.72], [-7.03, -0.38, 29.79], [-6.96, -5.78, 30.52], [-5.11, -3.5, 30.77], [-10.98, -9.42, 7.45], [-8.99, -11.11, 8.32], [-8.99, -6.36, 8.27], [-2.99, -1.55, 9.44], [-3.0, -7.59, 9.51], [-8.99, -3.76, 10.43], [-8.98, -10.14, 10.7], [-3.0, -5.22, 11.53], [-3.0, -0.42, 11.77], [-1.0, -2.25, 12.6], [-2.99, -8.07, 13.55], [-8.98, -6.26, 14.33], [-8.98, -11.0, 14.54], [-2.99, -4.33, 15.43], [-10.98, -9.64, 15.71], [-1.0, -2.0, 16.43], [-8.98, -7.3, 16.71], [-2.99, -0.63, 17.6], [-2.99, -5.38, 17.82], [-8.98, -3.57, 18.59], [-10.98, -9.39, 19.55], [-8.98, -11.2, 20.33], [-8.98, -6.45, 20.54], [-2.99, -1.49, 21.43], [-2.99, -7.81, 21.71], [-8.98, -3.82, 22.43], [-8.98, -10.15, 22.71], [-2.99, -5.18, 23.6], [-2.99, -0.44, 23.81], [-1.0, -2.25, 24.59], [-3.1, -7.99, 25.45], [-8.99, -5.97, 26.5], [-9.04, -10.92, 26.49], [-3.06, -4.16, 27.49], [-11.05, -9.37, 27.57], [-1.08, -1.33, 28.37], [-9.08, -7.44, 28.72], [-3.24, -0.39, 29.67], [-3.07, -4.92, 29.93], [-8.99, -3.55, 30.84], [-4.77, -10.29, 53.03], [-3.1, -2.44, 52.68], [-9.2, -4.2, 52.83], [-4.92, -4.32, 52.84], [-3.26, -8.25, 52.14], [-7.24, -11.2, 51.99], [-9.15, -4.86, 51.18], [-5.19, -1.34, 51.34], [-7.09, -5.16, 51.17], [-5.26, -4.93, 51.2], [-3.05, -4.58, 50.88], [-0.97, -1.25, 51.47], [-8.97, -10.99, 51.0], [-5.4, -10.96, 51.52], [-5.32, -9.23, 50.59], [-8.49, -9.21, 50.51], [-10.67, -10.62, 51.45], [-9.38, -6.73, 50.81], [-4.7, -6.69, 50.72], [-3.09, -2.07, 49.83], [-8.78, -3.72, 49.63], [-5.33, -3.82, 49.55], [-4.9, -1.93, 49.53], [-0.85, -1.69, 49.52], [-8.9, -11.51, 49.2], [-2.97, -8.37, 49.28], [-5.3, -7.89, 49.23], [-7.03, -7.36, 49.15], [-5.26, -11.47, 49.36], [-9.17, -7.92, 49.22], [-7.03, -1.57, 49.16], [-3.01, -4.47, 48.07], [-5.26, -9.09, 47.67], [-8.82, -9.1, 47.66], [-11.06, -10.75, 47.62], [-4.61, -1.95, 47.62], [-1.47, -1.88, 47.64], [-7.03, -4.87, 47.63], [-4.78, -6.6, 47.72], [-9.26, -6.58, 47.69], [-7.02, -10.98, 47.12], [-7.03, -2.36, 46.21], [-5.21, -7.73, 46.13], [-9.26, -4.12, 46.1], [-3.01, -8.25, 46.11], [-9.23, -7.82, 46.09], [-6.98, -7.29, 46.12], [-4.79, -4.14, 46.06], [-0.82, -2.15, 45.83], [-4.84, -2.14, 45.74], [-5.32, -0.24, 45.51], [-0.74, -0.23, 45.5], [-3.06, -1.91, 45.4], [-5.49, -9.28, 45.01], [-8.51, -9.27, 45.01], [-7.05, -5.0, 44.62], [-4.74, -6.68, 44.52], [-9.31, -6.67, 44.51], [-8.83, -4.77, 44.28], [-4.81, -4.76, 44.19], [-8.79, -2.77, 43.96], [-6.98, -11.27, 43.9], [-9.23, -10.73, 43.92], [-11.0, -10.3, 43.91], [-5.27, -2.79, 43.92], [-5.21, -10.83, 43.89], [-3.04, -4.55, 43.81], [-7.02, -7.56, 42.9], [-5.25, -0.4, 42.44], [-0.79, -0.43, 42.4], [-3.03, -2.08, 42.39], [-8.6, -4.98, 42.36], [-5.5, -4.98, 42.37], [-3.03, -7.88, 42.34], [-8.77, -9.53, 42.33], [-5.25, -9.55, 42.29], [-7.02, -2.39, 41.84], [-3.04, -5.4, 40.93], [-9.2, -10.77, 40.84], [-5.27, -7.16, 40.81], [-7.01, -11.29, 40.83], [-5.24, -10.86, 40.81], [-10.97, -10.33, 40.83], [-8.79, -7.18, 40.78], [-4.81, -5.19, 40.55], [-8.83, -5.18, 40.45], [-1.33, -3.28, 40.22], [-4.74, -3.27, 40.21], [-7.05, -4.95, 40.11], [-5.49, -0.68, 39.72], [-0.53, -0.68, 39.72], [-3.06, -8.04, 39.33], [-8.73, -9.72, 39.23], [-5.32, -9.7, 39.22], [-4.84, -7.81, 39.0], [-8.8, -7.8, 38.9], [-4.79, -5.81, 38.67], [-6.98, -2.67, 38.61], [-1.25, -2.13, 38.64], [-3.02, -1.7, 38.62], [-9.26, -5.83, 38.64], [-5.21, -2.23, 38.6], [-7.03, -7.58, 38.52], [-11.01, -10.6, 37.61], [-1.27, -3.42, 37.13], [-4.8, -3.45, 37.08], [-7.02, -5.1, 37.12], [-4.65, -7.95, 37.08], [-9.45, -7.99, 37.06], [-6.98, -10.89, 37.11], [-0.8, -0.89, 37.09], [-5.26, -0.93, 37.02], [-3.06, -5.45, 36.59], [-7.01, -8.27, 35.53], [-1.18, -2.09, 35.55], [-9.14, -10.15, 35.56], [-7.02, -2.68, 35.58], [-5.26, -2.23, 35.51], [-2.98, -1.68, 35.54], [-4.82, -10.14, 35.47], [-8.81, -8.06, 35.22], [-4.84, -8.29, 35.13], [-5.26, -6.22, 34.89], [-8.81, -6.13, 34.93], [-3.04, -7.89, 34.87], [-1.43, -3.52, 34.23], [-4.52, -3.56, 34.27], [-7.24, -10.94, 33.47], [-0.74, -0.86, 34.16], [-5.35, -0.94, 34.07], [-9.02, -10.69, 33.78], [-4.75, -10.78, 33.23], [-8.91, -8.72, 33.42], [-2.94, -5.52, 33.03], [-5.28, -5.14, 33.36], [-7.02, -4.63, 33.34], [-5.09, -8.84, 33.24], [-9.11, -5.16, 33.24], [-10.84, -10.53, 32.9], [-3.01, -1.83, 32.68], [-5.45, -6.36, 31.89], [-8.47, -6.38, 31.93], [-3.0, -7.94, 31.84], [-5.26, -11.37, 31.66]], "largest_force_eV_per_A": 0.049}, "notes_on_the_results": {"warnings": ["BaNb₂O₆'s bare levels, and so the dipole, are those of its partly filled plane, and may be far from a real surface's. So may the line-up, where the crystals hardly bond."]}, "run_times": ["structure search with the learned potential PET-MAD and D3 (224 atoms): 806 s on 16 vCPUs (AMD EPYC).", "r²SCAN+rVV10 potentials and edges of a bulk crystal in our DFT code, 2 runs (20 to 36 atoms): 14 to 27 s each on 16 vCPUs (AMD EPYC).", "HSE06 band edges of a bulk crystal in our DFT code (20 atoms): 43 s on 16 vCPUs (AMD EPYC).", "HSE06 band edges of a bulk crystal in our DFT code (36 atoms): 18 s on 60 vCPUs (AMD EPYC).", "r²SCAN+rVV10 relaxation of a slab in our DFT code, 3 runs (80 to 224 atoms): 75 to 1,998 s each on 16 vCPUs (AMD EPYC, Intel Xeon).", "r²SCAN+rVV10 single point of a slab in our DFT code, 3 runs (80 to 224 atoms): 96 to 687 s each on 16 vCPUs (AMD EPYC, Intel Xeon)."]}